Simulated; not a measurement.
{"material": "R-3 NaBiO₃(0001) on I4/mmm Sr₃Ti₂O₇(001)", "family": "junctions of semiconductors and insulators", "design": {"substrate": "Sr3Ti2O7", "film": "NaBiO3", "fit": 1}, "method": "One abrupt interface between two stoichiometric slabs in vacuum, at 0 K, with the film strained to the substrate. Indices are on the axes of each space group's standard setting. Each crystal was relaxed beforehand in r²SCAN+rVV10 in VASP. The learned potential PET-MAD ranked its faces and endings, and with D3 chose the arrangement, and but for magnetic metals and some other magnets set the film's thinning and inner displacements and each slab's far face, which DFT holds as they are. r²SCAN+rVV10 in our DFT code (PAW, 480 eV, dipole correction) relaxed up to 6 Å on each side of the interface, and the same atoms of each slab alone, for up to three pairs of endings. The values are those of the pair with the highest work of separation less the cost of its two cuts, which is the potential's less what the bare slabs gain in DFT. Band edges are those of the unstrained bulk crystals in HSE06, plus any spin–orbit shift from r²SCAN in VASP, lined up by the atoms' potentials in each slab's middle, and followed to the interface along any field there.", "check_against_measurements": {"summary": "The valence offsets were compared with published measurements on 103 pairs, whatever face was measured, and the conduction offsets on 40, many of them derived from measured gaps. They were 0.91 and 0.93 eV off (root mean square). Half of the valence offsets were within 0.38 eV, but 19 missed by over 1 eV, and the worst by 3.9 eV. Sorted afterwards, those with a face that is said to be made neutral by a partly filled plane, or with a warning of a field, did no better than predicting no change, and those with a gap of over 6 eV were about 1.2 eV off. The work and the dipole are unchecked. About a fifth of the library was added after this comparison: most of its magnets, ordered alloys and semimetals, every crystal of over 24 atoms, and those with Pr, Nd or a noble gas.", "properties": {"valence offset": {"bar": "missed, with a mean error in a change of 0.92 eV, against a bar of 0.35 and 1.76 for predicting no change", "least_change_taken_as_resolved": "0.95 eV"}, "conduction offset": {"bar": "missed, with a mean error in a change of 0.70 eV, against a bar of 0.35 and 1.42 for predicting no change", "least_change_taken_as_resolved": "0.95 eV"}}}, "known_limit": "Our DFT code often warns that a k-mesh, which is shifted off Γ, lacks the crystal's symmetry. For 107 bulk crystals with that warning, the HSE06 gaps were within 0.1 eV of VASP's. Its effect on the slabs is untested.", "warnings": ["Nothing tests how far the two crystals would react in time, or whether this interface could be grown. Other faces, endings or oxygen contents can give very different values."], "caution": "Some of these results are doubtful; see the notes after them.", "substrate": {"formula": "Sr3Ti2O7", "space_group": "I4/mmm", "lattice_lengths_A": [3.896, 3.896, 20.329], "face": "(001)", "cells_in_the_ending": 1, "outer_planes_before_relaxing": "SrO, TiO₂ at 2.0 Å", "on_the_relaxed_bare_face": "each element's outermost atom lies at a depth of 0.0 Å for O, 0.2 Å for Sr and 1.9 Å for Ti", "hse06_gap_eV": 3.45, "r2scan_rvv10_gap_without_spin_orbit_coupling_eV": 2.35, "spin_orbit_coupling_included": true, "bare_ionisation_energy_eV": 4.75, "bare_electron_affinity_eV": 1.3}, "film": {"formula": "NaBiO3", "space_group": "R-3", "lattice_lengths_A": [5.579, 5.579, 15.631], "face": "(0001)", "cells_in_the_ending": 1, "outer_planes_before_relaxing": "Na, O₃ at 1.0 Å, Bi at 2.0 Å, Bi at 2.4 Å", "on_the_relaxed_bare_face": "each element's outermost atom lies at a depth of 0.0 Å for Na, 0.9 Å for O and 2.0 Å for Bi", "note": "The lattice lengths are the unstrained crystal's, and the bare levels the strained film's.", "hse06_gap_eV": 2.64, "r2scan_rvv10_gap_without_spin_orbit_coupling_eV": 1.68, "spin_orbit_coupling_included": true, "bare_ionisation_energy_eV": 6.35, "bare_electron_affinity_eV": 3.72}, "fit": "3 cells of NaBiO₃(0001) on 5 of Sr₃Ti₂O₇(001), with [1-210] along [1-10], in 75.9 Å² and 240 atoms; the film is strained by −1.2% and −5.0% in the plane and +2.4% along its normal", "values": {"valence_offset_eV": -2.48, "conduction_offset_eV": -3.29, "work_of_separation_J_per_m2": 0.5, "shortest_distance_across_A": 2.14, "interface_dipole_eV": -0.88, "alignment": "staggered (type II), with the lower conduction edge in NaBiO₃ and the higher valence edge in Sr₃Ti₂O₇"}, "standard_errors": {"valence_offset_eV": 0.2, "conduction_offset_eV": 0.2, "interface_dipole_eV": 0.2}, "definitions": {"valence_offset_eV": "The film's valence edge less the substrate's.", "conduction_offset_eV": "The film's conduction edge less the substrate's.", "work_of_separation_J_per_m2": "The energy to part the interface into two relaxed slabs, with the film still strained.", "shortest_distance_across_A": "The shortest distance between an atom of the substrate and one of the film.", "interface_dipole_eV": "How far joining raises the film's levels against the substrate's, from where a common vacuum level puts them.", "standard_errors": "Rough allowances for tied endings, a field in a slab, charge in r²SCAN's bands or a semimetal's gap on the k-mesh. They aren't statistical, and leave out the method's own error."}, "search": ["the learned potential PET-MAD, with D3's dispersion, relaxed 32 placings, and has a work of separation of 0.94 J/m² for this one", "Sr₃Ti₂O₇ ends, before relaxing and in one cell of its face, in SrO, TiO₂ at 2.0 Å", "NaBiO₃ ends, before relaxing and in one cell of its face, in Na, O₃ at 1.0 Å, Bi at 2.0 Å, Bi at 2.4 Å"], "other_endings": [], "bonding": "shortest distance across 2.14 Å (Na–O, the film's atom first); contacts within 1.17 times their covalent radii and 0.7 Å of both atoms' shortest: Na–O 2.6 per nm² at 2.14–2.15 Å, O–Sr 6.6 per nm² at 2.78–3.04 Å, Na–Sr 1.3 per nm² at 3.64 Å", "structure": {"cell_A": [[3.896, 3.896, 0.0], [-11.688, 7.792, 0.0], [0.0, 0.0, 53.76]], "symbols": "O Sr Ti O O Sr O O O Ti Sr O O Sr Ti O O Sr O O O Ti Sr O O Sr Ti O O Sr O O O Ti Sr O O Sr Ti O O Sr O O O Ti Sr O O Sr Ti O O Sr O O O Ti Sr O O Sr Ti O O Sr O O O Ti Sr O O Sr Ti O O Sr O O O Ti Sr O O Sr Ti O O Sr O O O Ti Sr O O Sr Ti O O Sr O O O Ti Sr O O Sr Ti O O Sr O O O Ti Sr O Na O O O Bi Bi O O O Na Na O O O Bi Bi O O O Na Na O O O Bi Bi O O O Na Na O O O Bi Bi O O O Na Na O O O Bi Bi O O O Na Na O O O Bi Bi O O O Na Na O O O Bi Bi O O O Na Na O O O Bi Bi O O O Na Na O O O Bi Bi O O O Na Na O O O Bi Bi O O O Na Na O O O Bi Bi O O O Na Na O O O Bi Bi O O O Na", "substrate_atoms": 120, "positions_from_the_learned_potential_A": [[-7.8, 7.79, 6.9], [-5.84, 9.74, 7.1], [-7.79, 7.79, 8.81], [-7.79, 5.84, 8.85], [-9.74, 7.79, 8.85], [-5.84, 9.74, 10.83], [-7.79, 7.79, 10.82], [-7.79, 9.74, 12.75], [-5.84, 7.79, 12.75], [-7.79, 7.79, 12.78], [-5.84, 9.74, 14.55], [-7.79, 7.79, 14.74], [-5.84, 9.74, 17.03], [-7.79, 7.79, 17.22], [-5.84, 9.74, 18.98], [-9.74, 7.79, 19.01], [-7.79, 5.84, 19.01], [-7.79, 7.78, 21.01], [-5.86, 9.77, 20.93], [-5.87, 7.79, 22.86], [-7.8, 9.75, 22.97], [-5.85, 9.7, 23.0], [-7.8, 7.76, 24.81], [-5.8, 9.65, 24.87], [-3.9, 3.89, 6.9], [-1.94, 5.85, 7.1], [-3.89, 3.9, 8.81], [-0.0, 5.84, 8.85], [-1.95, 7.79, 8.85], [-1.94, 5.85, 10.83], [-3.9, 3.89, 10.82], [-3.9, 5.84, 12.75], [-1.95, 3.9, 12.75], [-3.9, 3.9, 12.78], [-1.95, 5.84, 14.55], [-3.9, 3.9, 14.74], [-1.95, 5.84, 17.03], [-3.9, 3.9, 17.22], [-1.95, 5.84, 18.98], [-1.95, 7.79, 19.01], [-0.0, 5.84, 19.01], [-3.91, 3.9, 20.99], [-1.96, 5.86, 20.91], [-1.96, 3.9, 22.87], [-3.89, 5.88, 22.92], [-1.97, 5.83, 22.95], [-3.89, 3.79, 24.84], [-1.86, 5.85, 24.8], [-3.9, 7.79, 6.9], [-5.84, 5.85, 7.1], [-3.89, 7.79, 8.81], [-3.9, 5.84, 8.85], [-5.85, 7.79, 8.85], [-5.84, 5.85, 10.83], [-3.9, 7.79, 10.82], [-7.79, 5.84, 12.75], [-5.84, 3.9, 12.75], [-3.9, 7.79, 12.78], [-5.84, 5.84, 14.55], [-3.9, 7.79, 14.74], [-5.84, 5.84, 17.03], [-3.9, 7.79, 17.22], [-5.84, 5.84, 18.98], [-5.84, 7.79, 19.01], [-3.9, 5.84, 19.01], [-3.9, 7.79, 21.0], [-5.84, 5.84, 20.91], [-5.82, 3.91, 22.92], [-7.8, 5.83, 22.9], [-5.85, 5.83, 23.01], [-3.82, 7.68, 24.85], [-5.85, 5.91, 24.84], [3.89, 3.89, 6.9], [-9.73, 9.74, 7.1], [-11.68, 7.79, 8.81], [-7.79, 9.74, 8.85], [1.95, 3.89, 8.85], [-9.74, 9.74, 10.83], [3.89, 3.89, 10.82], [0.0, 1.95, 12.75], [-9.74, 7.79, 12.75], [0.0, 0.0, 12.78], [1.95, 1.95, 14.55], [0.0, 0.0, 14.74], [1.95, 1.95, 17.03], [0.0, 0.0, 17.22], [1.95, 1.95, 18.98], [1.95, 3.9, 19.01], [-7.79, 9.74, 19.01], [-7.79, 11.67, 21.0], [-9.72, 9.71, 20.93], [-9.74, 7.79, 22.98], [0.0, 1.95, 22.84], [1.92, 1.94, 22.97], [3.82, 3.91, 24.78], [1.84, 2.05, 24.85], [-0.0, 3.89, 6.9], [-1.94, 1.95, 7.1], [0.01, 3.9, 8.81], [-0.0, 1.95, 8.85], [-1.95, 3.89, 8.85], [-1.94, 1.95, 10.83], [-0.0, 3.89, 10.82], [0.0, 5.84, 12.75], [1.95, 3.9, 12.75], [-0.0, 3.9, 12.78], [-1.95, 1.95, 14.55], [0.0, 3.9, 14.74], [-1.95, 1.95, 17.03], [-0.0, 3.9, 17.22], [-1.95, 1.95, 18.98], [-1.95, 3.9, 19.01], [-0.0, 1.95, 19.01], [-0.0, 3.89, 20.97], [-1.94, 1.96, 20.89], [1.95, 3.9, 22.85], [0.01, 5.84, 22.84], [-1.97, 1.93, 22.94], [-0.08, 3.93, 24.7], [-1.93, 1.95, 24.77], [-5.5, 9.13, 46.86], [-9.87, 7.19, 45.98], [-8.7, 10.03, 45.99], [-0.4, 1.17, 45.98], [-8.52, 8.3, 44.87], [-7.61, 11.3, 44.69], [-10.15, 8.54, 43.57], [-7.42, 9.56, 43.57], [-7.95, 6.74, 43.57], [1.04, 2.68, 42.46], [-8.47, 8.26, 41.71], [-9.02, 10.2, 40.63], [-0.02, 1.41, 40.62], [-9.84, 6.76, 40.62], [-7.62, 11.32, 39.59], [1.08, 2.64, 39.23], [2.48, 3.76, 38.2], [-10.42, 8.65, 38.21], [-7.09, 9.8, 38.21], [-8.46, 8.3, 37.12], [-7.61, 11.29, 36.37], [-6.86, 8.04, 35.29], [-9.54, 7.04, 35.28], [-8.98, 9.79, 35.28], [1.04, 2.67, 34.26], [-8.45, 8.27, 33.89], [-7.04, 9.39, 32.86], [-8.26, 6.49, 32.87], [-10.12, 8.93, 32.87], [-7.57, 11.32, 31.89], [-5.37, 9.03, 31.09], [-9.9, 6.96, 29.96], [-8.83, 9.92, 29.94], [-0.29, 1.2, 29.78], [-8.55, 8.13, 28.88], [-7.68, 11.15, 28.71], [-10.14, 8.04, 27.47], [-7.76, 9.49, 27.47], [-7.8, 6.78, 27.37], [1.44, 2.35, 26.98], [-4.2, 3.93, 46.86], [-4.67, 5.89, 45.98], [-3.51, 8.73, 45.99], [-6.89, 7.67, 45.98], [-3.32, 7.01, 44.87], [-6.32, 6.11, 44.69], [-4.95, 7.24, 43.57], [-6.12, 4.37, 43.57], [-2.76, 5.45, 43.57], [-5.45, 9.18, 42.46], [-3.28, 6.96, 41.71], [-3.83, 8.9, 40.63], [-6.51, 7.91, 40.62], [-4.65, 5.46, 40.62], [-6.32, 6.13, 39.59], [-5.42, 9.13, 39.23], [-7.91, 6.36, 38.2], [-5.23, 7.35, 38.21], [-5.79, 4.6, 38.21], [-3.26, 7.0, 37.12], [-6.31, 6.1, 36.37], [-1.66, 6.74, 35.29], [-4.34, 5.74, 35.28], [-3.78, 8.49, 35.28], [-5.45, 9.16, 34.26], [-3.25, 6.97, 33.89], [-5.74, 4.19, 32.86], [-3.06, 5.19, 32.87], [-4.92, 7.63, 32.87], [-6.3, 6.13, 31.78], [-4.06, 3.95, 31.18], [-4.56, 5.83, 29.78], [-7.32, 4.95, 29.79], [-6.76, 7.67, 29.81], [-3.19, 7.07, 28.77], [-6.17, 6.16, 28.43], [-4.8, 7.38, 27.43], [-5.96, 4.36, 27.4], [-2.7, 5.46, 27.5], [-5.62, 9.41, 27.01], [0.99, 2.64, 46.86], [0.52, 4.6, 45.98], [-2.21, 3.54, 45.99], [-1.7, 6.37, 45.98], [-2.02, 1.81, 44.87], [-1.12, 4.81, 44.69], [0.24, 5.94, 43.57], [-0.92, 3.07, 43.57], [2.44, 4.15, 43.57], [-4.15, 3.98, 42.46], [-1.98, 1.77, 41.71], [-2.53, 3.71, 40.63], [-1.31, 6.61, 40.62], [0.55, 4.17, 40.62], [-1.12, 4.83, 39.59], [-4.12, 3.94, 39.23], [-2.71, 5.06, 38.2], [-0.03, 6.05, 38.21], [-0.59, 3.3, 38.21], [-1.96, 1.8, 37.12], [-1.11, 4.8, 36.37], [-0.37, 1.54, 35.29], [0.85, 4.45, 35.28], [-2.48, 3.3, 35.28], [-4.15, 3.96, 34.26], [-1.95, 1.77, 33.89], [-0.55, 2.89, 32.86], [2.13, 3.89, 32.87], [-3.62, 2.44, 32.87], [-1.08, 4.86, 31.79], [0.99, 2.69, 31.07], [0.71, 4.59, 29.67], [-2.12, 3.59, 29.7], [-1.45, 6.47, 29.79], [-1.84, 1.86, 28.53], [-0.95, 4.87, 28.45], [0.35, 6.05, 27.3], [-0.66, 3.16, 27.31], [2.63, 4.16, 27.33], [-4.03, 4.0, 28.45]], "relaxed_positions_A": [[-7.8, 7.79, 6.9], [-5.84, 9.74, 7.1], [-7.79, 7.79, 8.81], [-7.79, 5.84, 8.85], [-9.74, 7.79, 8.85], [-5.84, 9.74, 10.83], [-7.79, 7.79, 10.82], [-7.79, 9.74, 12.75], [-5.84, 7.79, 12.75], [-7.79, 7.79, 12.78], [-5.84, 9.74, 14.55], [-7.79, 7.79, 14.74], [-5.84, 9.74, 17.03], [-7.79, 7.79, 17.22], [-5.84, 9.74, 18.98], [-9.74, 7.79, 19.01], [-7.79, 5.84, 19.01], [-7.79, 7.78, 20.98], [-5.86, 9.76, 20.96], [-5.87, 7.79, 22.88], [-7.8, 9.75, 22.98], [-5.84, 9.71, 22.98], [-7.8, 7.76, 24.78], [-5.8, 9.65, 24.87], [-3.9, 3.89, 6.9], [-1.94, 5.85, 7.1], [-3.89, 3.9, 8.81], [-0.0, 5.84, 8.85], [-1.95, 7.79, 8.85], [-1.94, 5.85, 10.83], [-3.9, 3.89, 10.82], [-3.9, 5.84, 12.75], [-1.95, 3.9, 12.75], [-3.9, 3.9, 12.78], [-1.95, 5.84, 14.55], [-3.9, 3.9, 14.74], [-1.95, 5.84, 17.03], [-3.9, 3.9, 17.22], [-1.95, 5.84, 18.98], [-1.95, 7.79, 19.01], [0.0, 5.84, 19.01], [-3.91, 3.9, 20.97], [-1.96, 5.86, 20.94], [-1.96, 3.9, 22.87], [-3.9, 5.87, 22.93], [-1.96, 5.84, 22.95], [-3.89, 3.82, 24.82], [-1.88, 5.83, 24.82], [-3.9, 7.79, 6.9], [-5.84, 5.85, 7.1], [-3.89, 7.79, 8.81], [-3.9, 5.84, 8.85], [-5.85, 7.79, 8.85], [-5.84, 5.85, 10.83], [-3.9, 7.79, 10.82], [-7.79, 5.84, 12.75], [-5.84, 3.9, 12.75], [-3.9, 7.79, 12.78], [-5.84, 5.84, 14.55], [-3.9, 7.79, 14.74], [-5.84, 5.84, 17.03], [-3.9, 7.79, 17.22], [-5.84, 5.84, 18.98], [-5.84, 7.79, 19.01], [-3.9, 5.84, 19.01], [-3.9, 7.79, 20.98], [-5.84, 5.83, 20.94], [-5.83, 3.9, 22.94], [-7.8, 5.83, 22.91], [-5.85, 5.84, 23.0], [-3.83, 7.7, 24.81], [-5.85, 5.9, 24.86], [3.89, 3.89, 6.9], [-9.73, 9.74, 7.1], [-11.68, 7.79, 8.81], [-7.79, 9.74, 8.85], [1.95, 3.89, 8.85], [-9.74, 9.74, 10.83], [3.89, 3.89, 10.82], [0.0, 1.95, 12.75], [-9.74, 7.79, 12.75], [0.0, 0.0, 12.78], [1.95, 1.95, 14.55], [0.0, 0.0, 14.74], [1.95, 1.95, 17.03], [0.0, 0.0, 17.22], [1.95, 1.95, 18.98], [1.95, 3.9, 19.01], [-7.79, 9.74, 19.01], [-7.79, 11.68, 20.97], [-9.72, 9.71, 20.96], [-9.74, 7.79, 22.99], [-0.01, 1.94, 22.86], [1.93, 1.94, 22.96], [3.83, 3.93, 24.75], [1.84, 2.04, 24.86], [-0.0, 3.89, 6.9], [-1.94, 1.95, 7.1], [0.01, 3.9, 8.81], [-0.0, 1.95, 8.85], [-1.95, 3.89, 8.85], [-1.94, 1.95, 10.83], [-0.0, 3.89, 10.82], [0.0, 5.84, 12.75], [1.95, 3.9, 12.75], [0.0, 3.9, 12.78], [-1.95, 1.95, 14.55], [0.0, 3.9, 14.74], [-1.95, 1.95, 17.03], [0.0, 3.9, 17.22], [-1.95, 1.95, 18.98], [-1.95, 3.9, 19.01], [0.0, 1.95, 19.01], [-0.01, 3.89, 20.95], [-1.95, 1.95, 20.92], [1.94, 3.89, 22.87], [-0.0, 5.84, 22.87], [-1.96, 1.94, 22.94], [-0.07, 3.93, 24.68], [-1.94, 1.95, 24.79], [-5.47, 9.13, 46.88], [-9.84, 7.19, 46.0], [-8.68, 10.03, 46.01], [-0.37, 1.17, 46.0], [-8.49, 8.3, 44.89], [-7.59, 11.3, 44.71], [-10.12, 8.54, 43.58], [-7.39, 9.56, 43.59], [-7.93, 6.75, 43.59], [1.07, 2.68, 42.48], [-8.45, 8.26, 41.72], [-9.0, 10.2, 40.65], [0.01, 1.42, 40.64], [-9.82, 6.76, 40.63], [-7.59, 11.32, 39.61], [1.1, 2.64, 39.25], [2.51, 3.76, 38.21], [-10.4, 8.65, 38.22], [-7.06, 9.8, 38.23], [-8.43, 8.3, 37.13], [-7.58, 11.29, 36.39], [-6.83, 8.04, 35.31], [-9.51, 7.04, 35.3], [-8.95, 9.79, 35.3], [1.07, 2.67, 34.28], [-8.42, 8.27, 33.91], [-7.02, 9.39, 32.88], [-8.23, 6.49, 32.89], [-10.09, 8.93, 32.89], [-7.55, 11.32, 31.87], [-5.35, 9.03, 31.08], [-9.89, 6.98, 30.01], [-8.79, 9.91, 30.0], [-0.29, 1.19, 29.83], [-8.53, 8.12, 28.91], [-7.67, 11.15, 28.74], [-10.12, 8.04, 27.51], [-7.75, 9.49, 27.51], [-7.79, 6.79, 27.39], [1.47, 2.34, 26.96], [-4.17, 3.93, 46.88], [-4.65, 5.89, 46.0], [-3.48, 8.73, 46.01], [-6.87, 7.67, 46.0], [-3.29, 7.01, 44.89], [-6.29, 6.11, 44.71], [-4.92, 7.24, 43.58], [-6.09, 4.37, 43.59], [-2.73, 5.45, 43.59], [-5.43, 9.18, 42.48], [-3.25, 6.96, 41.72], [-3.8, 8.9, 40.65], [-6.48, 7.91, 40.64], [-4.62, 5.46, 40.63], [-6.29, 6.13, 39.61], [-5.39, 9.13, 39.25], [-7.88, 6.36, 38.21], [-5.2, 7.35, 38.22], [-5.76, 4.6, 38.23], [-3.24, 7.0, 37.13], [-6.28, 6.1, 36.39], [-1.64, 6.74, 35.31], [-4.32, 5.74, 35.3], [-3.76, 8.49, 35.3], [-5.43, 9.16, 34.28], [-3.23, 6.97, 33.91], [-5.72, 4.19, 32.88], [-3.04, 5.19, 32.89], [-4.9, 7.63, 32.89], [-6.27, 6.13, 31.73], [-4.02, 3.95, 31.17], [-4.55, 5.84, 29.79], [-7.3, 4.95, 29.81], [-6.73, 7.65, 29.82], [-3.17, 7.08, 28.79], [-6.15, 6.17, 28.4], [-4.78, 7.39, 27.45], [-5.93, 4.36, 27.42], [-2.67, 5.46, 27.53], [-5.63, 9.42, 26.99], [1.02, 2.64, 46.88], [0.55, 4.6, 46.0], [-2.18, 3.54, 46.01], [-1.67, 6.37, 46.0], [-2.0, 1.81, 44.89], [-1.09, 4.81, 44.71], [0.27, 5.94, 43.58], [-0.9, 3.07, 43.59], [2.46, 4.15, 43.59], [-4.13, 3.98, 42.48], [-1.95, 1.77, 41.72], [-2.5, 3.71, 40.65], [-1.29, 6.61, 40.64], [0.57, 4.17, 40.63], [-1.1, 4.83, 39.61], [-4.09, 3.94, 39.25], [-2.69, 5.06, 38.21], [-0.01, 6.05, 38.22], [-0.57, 3.3, 38.23], [-1.94, 1.8, 37.13], [-1.09, 4.8, 36.39], [-0.34, 1.54, 35.31], [0.88, 4.45, 35.3], [-2.46, 3.3, 35.3], [-4.13, 3.96, 34.28], [-1.93, 1.77, 33.91], [-0.52, 2.89, 32.88], [2.16, 3.89, 32.89], [-3.6, 2.44, 32.89], [-1.05, 4.87, 31.75], [1.01, 2.69, 31.05], [0.71, 4.61, 29.72], [-2.1, 3.59, 29.73], [-1.44, 6.48, 29.82], [-1.82, 1.86, 28.56], [-0.93, 4.88, 28.47], [0.37, 6.06, 27.34], [-0.63, 3.16, 27.36], [2.64, 4.16, 27.38], [-4.01, 4.01, 28.45]], "largest_force_eV_per_A": 0.035}, "notes_on_the_results": {"warnings": ["The slab of NaBiO₃ carries a field, by which its levels are put 0.15 eV lower at the interface than in its middle. The values are less sure for that.", "In r²SCAN's narrower gaps the two crystals' bands overlap, so charge that passes between them may make the offsets too small.", "The joined cell has rearranged, moving an atom of Na in NaBiO₃ by 2.0 Å, and another search could end elsewhere."]}, "run_times": ["structure search with the learned potential PET-MAD and D3 (240 atoms): 578 s on 16 vCPUs (AMD EPYC).", "r²SCAN+rVV10 potentials and edges of a bulk crystal in our DFT code, 2 runs (10 to 12 atoms): 9 s each on 16 vCPUs (AMD EPYC).", "HSE06 band edges of a bulk crystal in our DFT code, 2 runs (10 to 12 atoms): 9 to 14 s each on 16 vCPUs (AMD EPYC).", "r²SCAN+rVV10 relaxation of a slab in our DFT code, 3 runs (120 to 240 atoms): 127 to 1,110 s each on 16 vCPUs (AMD EPYC).", "r²SCAN+rVV10 single point of a slab in our DFT code, 3 runs (120 to 240 atoms): 80 to 273 s each on 16 vCPUs (AMD EPYC)."]}